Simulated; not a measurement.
{"what": "One Ar atom of 50 eV hits Si(111), with one H on each top Si atom, after 7.8 exchanges per nm² of H for F, along the normal, as an ion from a plasma would", "aimed_at": "point 1 of an evenly scattered sequence", "series": "Other records change one of the energy, the projectile, the angle, the aim and the surface.", "method": "Born–Oppenheimer dynamics on r²SCAN forces from plane-wave PAW DFT in VASP, at a cutoff of 400 eV, with the PAW files Si_GW, H_GW, F_GW_new and Ar_GW, one k-point off Γ, Gaussian smearing of 0.08 eV and no dipole correction. Our script moved the atoms by velocity Verlet, with a varying time step. The slab was relaxed in r²SCAN, to forces of 0.04 eV/Å, and starts at rest, with no thermal or zero-point motion. The Ar arrives as a neutral atom with 50 eV far from the surface, and stands for an ion that has been neutralised on its way in. The atoms at the slab's back are on weak springs, with friction and a mass of at least 16 daltons, so that they take up the shock as a deep solid would. Atoms over 4.3 Å to the side of the first contact have a weaker friction, which takes up what would have spread sideways, unless the projectile has touched them or they're off their sites. Spin-polarised states are tried as atoms come loose. They're also tried every 70 steps while a bond is broken. If a trial's state is lower, and the atom or group that gains the moment is loose, that gets the difference back as motion, having been pulled back by too high a state. Otherwise the difference is lost. Whatever comes clear of the slab is taken out of the cell, and its energy is corrected for the rest of its way by calculating it and the slab apart. The run ends 60 fs after the last atom had 1 eV or was on its way out, or at a limit of time or steps. It goes on for up to 510 fs after the hardest collision while a halogen, or a projectile heavier than He, is driven in and most of the energy is potential, since it may then rebound. If a bond has changed, an atom other than H is over 2 Å from its place, or the slab has gained or lost an atom, it's then relaxed with its back held, which is a sudden quench. Any fall to another spin state that VASP made by itself, between trials, counts in the total's error.", "surface": "The slab was cut from the bulk crystal, with 3 bilayers and an H-capped back. The lowest bilayer and its H are held. The modified layer is the lowest of 17,082 structures that a search on learned potentials tried, of which r²SCAN+rVV10 in our DFT code relaxed and ranked the best. It needn't be the form that a plasma leaves. For this impact it was thickened by 3.1 Å of its crystal. The cell is Si₇₂F₉H₉, over 115 Å², and 13.3 Å thick. Here only 27 atoms count as its back, and the rest are free. Before the impact, as judged by distance, 9 of the cell's 9 F atoms are already bonded to the host (as 9 SiF).", "known_errors": "This is one trajectory, and no yield or mean. The first collision changes smoothly with the aim and the energy, but what leaves and what damage stays can change wholly with a shift of a few tenths of an Å, as a real surface's vibrations would bring. The surface is undamaged, where one under a plasma is soon disordered. The electrons stay in their ground state, so an ion's neutralisation energy and any heating of the electrons are left out. Along the part of its path that lies no more than 1 Å outside the slab, Lindhard and Scharff's formula puts the projectile's loss to them at 1.6 eV (3% of its energy), which is only a rough guide for so slow an atom. The usual cells' sizes and frictions were tested with the learned potential NEP89 and a ZBL repulsion, on 780 impacts of Ar at 25 to 75 eV on 13 surfaces, against cells of about 800 to 1,500 atoms, which for the amorphous ones were wider but no deeper. The projectile's fate was the same in 97%, and the energy that it kept differed by a mean 0.4% of the impact's. Where either cell lost an atom off its top, both lost as many in about 70%. The counts of broken bonds differed by 28% of their mean. This sort of impact hasn't been checked against measurements.", "depths": "Depths count down from the host's top, which is the highest atom of its own elements in the slab at rest, outside any loose molecule, and are negative above that. Bonds are judged by distance.", "first_atoms_near_the_line_of_flight_in_r²SCAN": [{"atom": "F", "depth_Å": -1.61, "off_the_line_by_Å": 1.72, "bonded_to": "1 Si", "its_shortest_bond_Å": 1.61, "Bader_charge_e": -0.84}, {"atom": "Si", "depth_Å": 0.0, "off_the_line_by_Å": 1.72, "bonded_to": "3 Si and 1 F", "its_shortest_bond_Å": 1.61, "Bader_charge_e": 0.85}, {"atom": "Si", "depth_Å": 0.75, "off_the_line_by_Å": 0.59, "bonded_to": "4 Si", "its_shortest_bond_Å": 2.34}, {"atom": "Si", "depth_Å": 3.11, "off_the_line_by_Å": 0.59, "bonded_to": "4 Si", "its_shortest_bond_Å": 2.35}], "outcome_in_r²SCAN": "The Ar is still trapped at the end, and once relaxed lies 1.7 Å beneath the host's top, 3.19 Å from the nearest Si. Nothing leaves within 539 fs. Once relaxed, atoms of the slab that have moved by over 1 Å: 5 Si and 1 F (the deepest began 3.9 Å beneath the host's top). The furthest move is 5.49 Å. Bonds between its remaining atoms that are broken: 14 Si–Si. New ones: 19 Si–Si (2.31 to 2.68 Å).", "the_trajectory_in_r²SCAN": {"fs": 539, "steps": 233, "the_projectile's_greatest_depth_Å": 1.98, "its_closest_approaches_Å": {"F": 1.88, "Si": 1.39}, "falls_to_a_lower_electronic_state": ["0.15 eV at 77 fs"], "greatest_kinetic_energy_of_one_of_the_slab's_atoms_eV": {"Si": {"in_the_trajectory": 24.11, "from_a_head-on_collision_of_two_free_atoms": 48.48}, "F": {"in_the_trajectory": 2.13, "from_a_head-on_collision_of_two_free_atoms": 43.68}}, "where_the_energy_is_at_the_end_eV": {"the_motion_of_all_that_left": 0.0, "the_motion_of_all_that_stayed": 6.49, "potential_energy": 22.65, "taken_up_by_friction": 20.47, "lost_in_changes_of_electronic_state": 0.15, "lost_by_the_total's_error": 0.24}, "some_steps": {"columns": ["fs", "the projectile's depth, Å", "its kinetic energy, eV", "its nearest atom, Å", "the slab's kinetic energy, eV", "the potential energy, eV"], "rows": [[0.8, -4.33, 50.02, "F 3.22", 0.0, -0.02], [5.0, -3.68, 49.93, "F 2.69", 0.0, 0.07], [9.2, -3.03, 49.24, "F 2.24", 0.01, 0.75], [13.4, -2.39, 47.09, "F 1.94", 0.19, 2.72], [17.7, -1.75, 44.44, "F 1.90", 1.13, 4.43], [22.1, -1.12, 40.41, "Si 1.95", 2.33, 7.23], [27.7, -0.44, 18.47, "Si 1.40", 8.18, 23.44], [28.7, -0.35, 12.83, "Si 1.39", 12.7, 24.59], [115.2, 1.48, 0.81, "Si 2.91", 10.03, 34.7], [212.3, 1.78, 0.07, "F 2.39", 9.74, 28.68], [338.3, 1.79, 0.06, "Si 2.61", 8.03, 25.89], [506.3, 1.17, 0.12, "Si 2.71", 6.46, 23.28]]}}, "the_hardest_collision": {"about": "The step with the greatest force on the projectile, before anything had left. Its potential energy counts from the slab at rest and the projectile far away, and is a single point in each method on r²SCAN's structures. ", "fs": 28.7, "depth_Å": -0.35, "nearest_atom": "Si", "distance_Å": 1.39, "r²SCAN_force_eV_per_Å": 69.2, "the_projectile's_kinetic_energy_eV": 12.83, "potential_energy_eV": {"r²SCAN": 24.59, "r²SCAN+rVV10": 24.4, "PBEsol": 23.53, "RPBE": 25.08, "HSE06": 24.84}, "the_methods'_spread": "1.55 eV, which is 3% of the impact's energy"}, "afterwards": {"about": "The slab was relaxed in r²SCAN to forces of 0.05 eV/Å, which can leave a few tenths of an eV of strain. The lasting energy is that of this slab over the untouched slab's and the free projectile's. The other methods' are single points on r²SCAN's structures. One k-point couples the damage to its periodic images, so each method's value includes +0.29 eV, by which a shifted 2×2 mesh changes r²SCAN's on the same structures.", "lasting_energy_eV (negative is downhill)": {"r²SCAN": 17.33, "r²SCAN+rVV10": 17.04, "PBEsol": 14.43, "RPBE": 15.68}, "methods_on_its_sign": "they agree", "starting_places_with_no_like_atom_within_1_Å": "5 Si and 1 F", "the_projectile's_place": "-0.25 -0.09 -1.71", "the_furthest_moves_of_over_1_Å": ["Si from 0.29 -0.52 -0.75 to 5.04 -2.64 -2.50", "Si from 0.28 -0.52 -3.11 to 0.61 -0.77 -7.59", "Si from 4.13 -2.74 -3.89 to 6.25 -3.60 -4.25", "Si from 0.28 6.14 -3.11 to 2.16 5.43 -2.94", "Si from -1.64 2.81 -3.11 to -1.98 4.20 -2.64", "F from 0.28 1.70 1.61 to 0.39 2.76 1.93"]}, "starting_structure": {"about": "36 atoms at and beneath the first contact, relaxed in r²SCAN. All places are in Cartesian Å, with x and y from the aim, and z from the host's top. The line of flight crosses x = y = 0 at z = 3.60.", "cell": [[-5.766, 9.986, 0.0], [-5.766, -9.986, 0.0], [0.0, 0.0, 27.3]], "r²SCAN_gap_on_these_k-points_eV": 1.63, "atoms": ["F 0.28 1.70 1.61", "F -1.64 -1.63 1.61", "F 2.21 -1.63 1.61", "F -3.56 1.70 1.61", "F 4.13 1.70 1.61", "F 0.29 -4.96 1.61", "F -1.64 5.03 1.61", "F 2.21 5.03 1.61", "F -5.48 -1.63 1.61", "Si -1.64 -1.63 0.00", "Si -1.64 5.03 0.00", "Si 0.29 1.70 0.00", "Si 2.21 -1.63 0.00", "Si -3.56 1.70 0.00", "Si 4.13 1.70 0.00", "Si 0.28 -4.96 0.00", "Si 2.21 5.03 0.00", "Si -5.48 -1.63 0.00", "Si 0.29 -0.52 -0.75", "Si -1.64 2.81 -0.75", "Si 2.21 2.81 -0.75", "Si -3.56 -0.52 -0.75", "Si 4.13 -0.52 -0.75", "Si -1.64 -3.85 -0.75", "Si 2.21 -3.85 -0.75", "Si 0.28 -0.52 -3.11", "Si -1.64 2.81 -3.11", "Si 2.21 2.81 -3.11", "Si -3.56 -0.52 -3.11", "Si 4.13 -0.52 -3.11", "Si -1.64 -3.85 -3.11", "Si 2.21 -3.85 -3.11", "Si -1.64 0.59 -3.89", "Si 2.21 0.59 -3.89", "Si 0.28 -2.74 -3.89", "Si 0.28 3.92 -3.89"]}, "run_times": ["r²SCAN relaxation in VASP (90 atoms): 584 s on 32 vCPUs (Intel Xeon).", "single points of a free atom or molecule in VASP, in several spin states (r²SCAN) (1 atoms): 32 s on 16 vCPUs (AMD EPYC).", "a leg of a r²SCAN trajectory in VASP, 3 runs (91 atoms): 2,266 to 7,309 s each on 32 vCPUs (AMD EPYC, Intel Xeon).", "single points in VASP (r²SCAN, r²SCAN+rVV10, PBEsol, RPBE), 3 runs (90 to 91 atoms): 110 to 486 s each on 32 vCPUs (AMD EPYC, Intel Xeon).", "single points of a free atom or molecule in VASP, in several spin states (r²SCAN, r²SCAN+rVV10, PBEsol, RPBE) (1 atoms): 54 s on 16 vCPUs (AMD EPYC).", "r²SCAN relaxation in VASP, after an impact (91 atoms): 3,016 s on 32 vCPUs (AMD EPYC).", "single point in VASP (r²SCAN), 2 runs (90 to 91 atoms): 133 to 495 s each on 32 vCPUs (AMD EPYC).", "r²SCAN single point in VASP, with Bader's charges by critic2 (90 atoms): 130 s on 32 vCPUs (AMD EPYC).", "single points in VASP (r²SCAN, HSE06), 2 runs (90 to 91 atoms): 885 to 1,780 s each on 32 vCPUs (AMD EPYC, Intel Xeon).", "single points of a free atom or molecule in VASP, in several spin states (r²SCAN, HSE06) (1 atoms): 52 s on 16 vCPUs (AMD EPYC)."]}